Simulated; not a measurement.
{"formula": "RaNiH6", "space_group": "R-3m", "property": "orbital make-up of the electronic states", "method": {"name": "r²SCAN, with Löwdin's projections of the states", "program": "our DFT code", "known_error": "In our tests on 61 crystals, our DFT code and VASP agreed within 0.05 eV on a centre and 1 point on a share nine times in ten, but another choice of orbitals often changes a share by 10 to 60% of itself, and typically moves a centre by 0.1 eV, or by 0.3 for an early metal's d and 0.7 for a metal's p."}, "notes": ["Our DFT code projects the states on free atoms' orbitals, made orthogonal by Löwdin's method, and our own script averages over energy, so counts and shares are approximate.", "A shell's centre is the mean energy of the middle 80% of its filled states, over all its element's atoms, and its marks are the means around their 10% and 90% points. Its count includes its share of the bonds, so a formally empty shell has one too.", "Energies are from the valence-band top, and states are counted down to −12 eV. A shell may have gaps between its marks, so its centre is a mean and needn't be a level. Weight in a distant band can pull a mark far out, and the centre too.", "The shares of the highest filled and the lowest empty state are means over any states that are degenerate with them. Those within 0.3 eV can differ, since a flatter band nearby can outweigh that state.", "The rest of the states lies in shells that aren't named, such as most elements' outer s, or in no orbital, as between the atoms. Most metals' empty p shells aren't projected on, so their neighbours' counts and shares take in part of that weight.", "The empty d shell of Ra is projected on for the shares, and not for the counts.", "The d shell of Ra is wide enough to take in part of the neighbours' states, so its weight in the filled states can be too high.", "The values leave out spin–orbit coupling.", "The remaining notes are on the crystal's structure and ground state.", "Nearly all the compounds of Ra from which the hull is built are copies of like elements' compounds, so a missing competing phase is likelier than usual.", "The gap in r²SCAN is typically 20 to 30% too narrow, by our tests."], "values": {"filled_shells": {"Ni 3d": {"electrons_per_atom": 8.7, "centre_eV": -1.21, "lower_mark_eV": -2.9, "upper_mark_eV": -0.5}, "H 1s": {"electrons_per_atom": 1.3, "centre_eV": -1.77, "lower_mark_eV": -5.1, "upper_mark_eV": -0.4}}, "shares_within_0.3_eV_of_the_valence_band_top_percent": {"H 1s": 82, "Ni 3d": 7, "Ra 6d": 6, "the rest": 5}, "shares_within_0.3_eV_of_the_conduction_band_bottom_percent": {"Ra 6d": 47, "Ni 3d": 30, "H 1s": 21, "the rest": 1}, "shares_of_the_highest_filled_state_percent": {"H 1s": 95, "the rest": 5}, "shares_of_the_lowest_empty_state_percent": {"Ra 6d": 50, "Ni 3d": 32, "H 1s": 17, "the rest": 1}}, "structure": {"cell": {"a": 5.12, "c": 12.548}, "sites": [["Ra", "3a", 0, 0, 0], ["Ni", "3b", 0, 0, 0.5], ["H", "18h", 0.1392, 0.8608, 0.4337]], "relaxed_in": "r²SCAN", "starting_structure": "a guess, made by putting other elements into another crystal's structure, with its cell estimated from like compounds, by learned potentials and a fit to DFT's volumes"}, "ground_state": {"method": "r²SCAN", "program": "our DFT code", "energy_above_hull_meV_per_atom": 0, "magnetic_order": "none"}, "run_times": {"this_property": ["Our DFT code, r²SCAN single point with density of states, 2 runs (8 atoms, 6×6×6 k-mesh, 13×13×13 k-mesh for the density of states): 5 to 9 s each on 16 vCPUs (Intel Xeon).", "Of these, the runs added for the analysis of the shells (methods run: r²SCAN) used 80 vCPU-seconds.", "Of these, the runs added for the analysis of the band edges (methods run: r²SCAN) used 2.4 vCPU-minutes.", "A calculation may also rest on runs that weren't added for it."]}}